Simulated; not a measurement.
{"material": "F-43m BN(110) on R-3m YOF(0001)", "family": "junctions of semiconductors and insulators", "design": {"substrate": "YOF", "film": "BN F-43m", "fit": 1}, "method": "One abrupt interface between two stoichiometric slabs in vacuum, at 0 K, with the film strained to the substrate. Indices are on the axes of each space group's standard setting. Each crystal was relaxed beforehand in r²SCAN+rVV10 in VASP. The learned potential PET-MAD ranked its faces and endings, and with D3 chose the arrangement, and but for magnetic metals and some other magnets set the film's thinning and inner displacements and each slab's far face, which DFT holds as they are. r²SCAN+rVV10 in our DFT code (PAW, 480 eV, dipole correction) relaxed up to 6 Å on each side of the interface, and the same atoms of each slab alone, for up to three pairs of endings. The values are those of the pair with the highest work of separation less the cost of its two cuts, which is the potential's less what the bare slabs gain in DFT. Band edges are those of the unstrained bulk crystals in HSE06, plus any spin–orbit shift from r²SCAN in VASP, lined up by the atoms' potentials in each slab's middle, and followed to the interface along any field there.", "check_against_measurements": {"summary": "The valence offsets were compared with published measurements on 103 pairs, whatever face was measured, and the conduction offsets on 40, many of them derived from measured gaps. They were 0.91 and 0.93 eV off (root mean square). Half of the valence offsets were within 0.38 eV, but 19 missed by over 1 eV, and the worst by 3.9 eV. Sorted afterwards, those with a face that is said to be made neutral by a partly filled plane, or with a warning of a field, did no better than predicting no change, and those with a gap of over 6 eV were about 1.2 eV off. The work and the dipole are unchecked. About a fifth of the library was added after this comparison: most of its magnets, ordered alloys and semimetals, every crystal of over 24 atoms, and those with Pr, Nd or a noble gas.", "properties": {"valence offset": {"bar": "missed, with a mean error in a change of 0.92 eV, against a bar of 0.35 and 1.76 for predicting no change", "least_change_taken_as_resolved": "0.95 eV"}, "conduction offset": {"bar": "missed, with a mean error in a change of 0.70 eV, against a bar of 0.35 and 1.42 for predicting no change", "least_change_taken_as_resolved": "0.95 eV"}}}, "known_limit": "Our DFT code often warns that a k-mesh, which is shifted off Γ, lacks the crystal's symmetry. For 107 bulk crystals with that warning, the HSE06 gaps were within 0.1 eV of VASP's. Its effect on the slabs is untested.", "warnings": ["Nothing tests how far the two crystals would react in time, or whether this interface could be grown. Other faces, endings or oxygen contents can give very different values."], "caution": "Some of these results are doubtful; see the notes after them.", "substrate": {"formula": "YOF", "space_group": "R-3m", "lattice_lengths_A": [3.786, 3.786, 18.832], "face": "(0001)", "cells_in_the_ending": 1, "outer_planes_before_relaxing": "F, Y at 1.0 Å, O at 1.6 Å", "on_the_relaxed_bare_face": "each element's outermost atom lies at a depth of 0.0 Å for F, 1.1 Å for Y and 1.6 Å for O", "hse06_gap_eV": 6.66, "r2scan_rvv10_gap_without_spin_orbit_coupling_eV": 5.47, "spin_orbit_coupling_included": true, "bare_ionisation_energy_eV": 7.53, "bare_electron_affinity_eV": 0.87}, "film": {"formula": "BN", "space_group": "F-43m", "lattice_lengths_A": [3.611, 3.611, 3.611], "face": "(110)", "cells_in_the_ending": 1, "outer_planes_before_relaxing": "BN, BN at 1.3 Å, BN at 2.6 Å", "on_the_relaxed_bare_face": "each element's outermost atom lies at a depth of 0.0 Å for N and 0.2 Å for B", "note": "The lattice lengths are the unstrained crystal's, and the bare levels the strained film's.", "hse06_gap_eV": 5.79, "r2scan_rvv10_gap_without_spin_orbit_coupling_eV": 4.96, "spin_orbit_coupling_included": false, "bare_ionisation_energy_eV": 8.12, "bare_electron_affinity_eV": 2.33}, "fit": "5 cells of BN(110) on 4 of YOF(0001), with [001] along [1-210], in 49.7 Å² and 182 atoms; the film is strained by +4.9% and +2.7% in the plane and −0.8% along its normal", "values": {"valence_offset_eV": 1.04, "conduction_offset_eV": 0.17, "work_of_separation_J_per_m2": 0.45, "shortest_distance_across_A": 1.46, "interface_dipole_eV": 1.63, "alignment": "staggered (type II), with the lower conduction edge in YOF and the higher valence edge in BN"}, "standard_errors": {}, "definitions": {"valence_offset_eV": "The film's valence edge less the substrate's.", "conduction_offset_eV": "The film's conduction edge less the substrate's.", "work_of_separation_J_per_m2": "The energy to part the interface into two relaxed slabs, with the film still strained.", "shortest_distance_across_A": "The shortest distance between an atom of the substrate and one of the film.", "interface_dipole_eV": "How far joining raises the film's levels against the substrate's, from where a common vacuum level puts them."}, "search": ["the learned potential PET-MAD, with D3's dispersion, relaxed 32 placings, and has a work of separation of 0.57 J/m² for this one", "YOF ends, before relaxing and in one cell of its face, in F, Y at 1.0 Å, O at 1.6 Å", "BN ends, before relaxing and in one cell of its face, in BN, BN at 1.3 Å, BN at 2.6 Å"], "other_endings": [], "bonding": "shortest distance across 1.46 Å (B–F, the film's atom first); contacts within 1.17 times their covalent radii and 0.7 Å of both atoms' shortest: B–F 2.0 per nm² at 1.46 Å", "structure": {"cell_A": [[3.786, 0.0, 0.0], [0.0, 13.115, 0.0], [0.0, 0.0, 46.08]], "symbols": "F Y O O Y F F Y O O Y F F Y O O Y F F Y O O Y F F Y O O Y F F Y O O Y F F Y O O Y F F Y O O Y F F Y O O Y F F Y O O Y F F Y O O Y F F Y O O Y F B N B N B N B N B N B N B N B N B N B N B N B N B N B N B N B N B N B N B N B N B N B N B N B N B N B N B N B N B N B N B N B N B N B N B N B N B N B N B N B N B N B N B N B N B N B N B N B N B N B N B N B N B N B N B N", "substrate_atoms": 72, "positions_from_the_learned_potential_A": [[1.9, 1.1, 6.91], [0.0, 2.19, 7.97], [0.0, 0.0, 8.54], [0.0, 2.19, 10.23], [1.89, 3.28, 10.79], [1.89, 1.09, 11.85], [1.89, 3.28, 13.21], [1.89, 1.09, 14.25], [0.0, 2.19, 14.81], [1.89, 1.09, 16.53], [0.0, 2.19, 17.08], [0.0, 0.0, 18.13], [3.78, 2.19, 19.49], [1.89, 3.28, 20.5], [1.89, 1.13, 21.12], [1.9, 3.31, 22.83], [1.88, 1.08, 23.41], [3.77, 2.16, 24.44], [0.0, 4.38, 6.91], [1.89, 5.46, 7.97], [1.89, 3.28, 8.54], [1.89, 5.47, 10.23], [3.79, 6.56, 10.79], [0.0, 4.37, 11.85], [3.79, 6.56, 13.21], [0.0, 4.37, 14.25], [1.89, 5.46, 14.81], [3.79, 4.37, 16.53], [1.89, 5.46, 17.08], [1.89, 3.28, 18.13], [1.89, 5.49, 19.53], [3.79, 6.54, 20.61], [0.0, 4.35, 21.08], [0.0, 6.47, 22.98], [0.01, 4.23, 23.31], [3.62, 4.99, 25.38], [1.9, 7.65, 6.91], [0.0, 8.74, 7.97], [0.0, 6.56, 8.54], [0.0, 8.74, 10.23], [1.89, 9.84, 10.79], [1.89, 7.65, 11.85], [1.89, 9.84, 13.21], [1.89, 7.65, 14.25], [0.0, 8.74, 14.81], [1.89, 7.65, 16.53], [0.0, 8.74, 17.08], [0.0, 6.56, 18.13], [0.0, 8.71, 19.55], [1.89, 9.83, 20.54], [1.89, 7.62, 21.21], [1.89, 9.82, 22.78], [1.88, 7.75, 23.46], [3.78, 8.82, 24.4], [0.0, 10.93, 6.91], [1.89, 12.02, 7.97], [1.89, 9.84, 8.54], [1.89, 12.02, 10.23], [3.79, 0.0, 10.79], [0.0, 10.93, 11.85], [3.79, 13.12, 13.21], [0.0, 10.93, 14.25], [1.89, 12.02, 14.81], [3.79, 10.93, 16.53], [1.89, 12.02, 17.08], [1.89, 9.84, 18.13], [1.89, 12.03, 19.53], [3.78, 0.03, 20.54], [3.79, 10.93, 21.09], [3.78, 0.04, 22.78], [0.0, 10.97, 23.31], [1.89, 12.03, 24.18], [2.73, 2.32, 38.97], [2.07, 3.63, 39.17], [1.03, 3.63, 38.02], [0.12, 2.32, 38.01], [2.92, 2.32, 36.67], [1.97, 3.63, 36.68], [1.03, 3.63, 35.43], [0.08, 2.32, 35.43], [2.93, 2.32, 34.16], [1.98, 3.63, 34.16], [1.03, 3.63, 32.9], [0.08, 2.32, 32.9], [2.93, 2.32, 31.63], [1.98, 3.63, 31.63], [1.03, 3.63, 30.36], [0.08, 2.32, 30.36], [2.92, 2.33, 29.11], [1.98, 3.63, 29.11], [1.04, 3.65, 27.76], [0.11, 2.31, 27.78], [2.72, 2.33, 26.79], [2.05, 3.61, 26.62], [2.73, 4.95, 38.97], [2.07, 6.26, 39.17], [1.03, 6.26, 38.02], [0.12, 4.94, 38.01], [2.92, 4.94, 36.67], [1.97, 6.26, 36.68], [1.03, 6.26, 35.43], [0.08, 4.94, 35.43], [2.93, 4.94, 34.16], [1.98, 6.26, 34.16], [1.03, 6.26, 32.9], [0.08, 4.94, 32.9], [2.93, 4.94, 31.63], [1.98, 6.26, 31.63], [1.03, 6.26, 30.36], [0.08, 4.94, 30.36], [2.94, 4.94, 29.09], [1.98, 6.26, 29.11], [1.03, 6.25, 27.78], [0.11, 4.95, 27.82], [2.84, 4.95, 26.6], [2.04, 6.3, 26.62], [2.73, 7.57, 38.97], [2.07, 8.88, 39.17], [1.03, 8.88, 38.02], [0.12, 7.57, 38.01], [2.92, 7.57, 36.67], [1.97, 8.88, 36.68], [1.03, 8.88, 35.43], [0.08, 7.57, 35.43], [2.93, 7.57, 34.16], [1.98, 8.88, 34.16], [1.03, 8.88, 32.9], [0.08, 7.57, 32.9], [2.93, 7.57, 31.63], [1.98, 8.88, 31.63], [1.03, 8.88, 30.36], [0.08, 7.57, 30.36], [2.92, 7.56, 29.13], [1.97, 8.88, 29.12], [1.01, 8.87, 27.8], [0.11, 7.57, 27.8], [2.72, 7.57, 26.84], [2.05, 8.89, 26.64], [2.73, 10.19, 38.97], [2.07, 11.5, 39.17], [1.03, 11.5, 38.02], [0.12, 10.19, 38.01], [2.92, 10.19, 36.67], [1.97, 11.5, 36.68], [1.03, 11.5, 35.43], [0.08, 10.19, 35.43], [2.93, 10.19, 34.16], [1.98, 11.5, 34.16], [1.03, 11.5, 32.9], [0.08, 10.19, 32.9], [2.93, 10.19, 31.63], [1.98, 11.5, 31.63], [1.03, 11.5, 30.36], [0.08, 10.19, 30.36], [2.91, 10.19, 29.14], [1.97, 11.5, 29.12], [1.02, 11.5, 27.8], [0.11, 10.19, 27.8], [2.72, 10.18, 26.86], [2.06, 11.49, 26.67], [2.73, 12.81, 38.97], [2.07, 1.01, 39.17], [1.03, 1.01, 38.02], [0.12, 12.81, 38.01], [2.92, 12.81, 36.67], [1.97, 1.01, 36.68], [1.03, 1.01, 35.43], [0.08, 12.81, 35.43], [2.93, 12.81, 34.16], [1.98, 1.01, 34.16], [1.03, 1.01, 32.9], [0.08, 12.81, 32.9], [2.93, 12.81, 31.63], [1.98, 1.01, 31.63], [1.03, 1.01, 30.36], [0.08, 12.81, 30.36], [2.91, 12.82, 29.13], [1.97, 1.01, 29.1], [1.02, 1.01, 27.77], [0.11, 12.81, 27.79], [2.72, 12.8, 26.84], [2.06, 0.99, 26.59]], "relaxed_positions_A": [[1.9, 1.1, 6.91], [0.0, 2.19, 7.97], [0.0, 0.0, 8.54], [0.0, 2.19, 10.23], [1.89, 3.28, 10.79], [1.89, 1.09, 11.85], [1.89, 3.28, 13.21], [1.89, 1.09, 14.25], [0.0, 2.19, 14.81], [1.89, 1.09, 16.53], [0.0, 2.19, 17.08], [0.0, 0.0, 18.13], [3.79, 2.18, 19.46], [1.9, 3.27, 20.49], [1.89, 1.13, 21.1], [1.91, 3.32, 22.79], [1.88, 1.08, 23.41], [3.77, 2.16, 24.37], [0.0, 4.38, 6.91], [1.89, 5.46, 7.97], [1.89, 3.28, 8.54], [1.89, 5.47, 10.23], [3.79, 6.56, 10.79], [0.0, 4.37, 11.85], [3.79, 6.56, 13.21], [0.0, 4.37, 14.25], [1.89, 5.46, 14.81], [3.79, 4.37, 16.53], [1.89, 5.46, 17.08], [1.89, 3.28, 18.13], [1.9, 5.49, 19.5], [3.79, 6.54, 20.6], [0.01, 4.35, 21.05], [0.0, 6.47, 22.93], [0.02, 4.23, 23.3], [3.62, 5.03, 25.32], [1.9, 7.65, 6.91], [0.0, 8.74, 7.97], [0.0, 6.56, 8.54], [0.0, 8.74, 10.23], [1.89, 9.84, 10.79], [1.89, 7.65, 11.85], [1.89, 9.84, 13.21], [1.89, 7.65, 14.25], [0.0, 8.74, 14.81], [1.89, 7.65, 16.53], [0.0, 8.74, 17.08], [0.0, 6.56, 18.13], [0.0, 8.71, 19.52], [1.89, 9.82, 20.53], [1.89, 7.62, 21.18], [1.89, 9.82, 22.74], [1.88, 7.75, 23.46], [3.78, 8.8, 24.32], [0.0, 10.93, 6.91], [1.89, 12.02, 7.97], [1.89, 9.84, 8.54], [1.89, 12.02, 10.23], [3.79, 0.0, 10.79], [0.0, 10.93, 11.85], [3.79, 13.12, 13.21], [0.0, 10.93, 14.25], [1.89, 12.02, 14.81], [3.79, 10.93, 16.53], [1.89, 12.02, 17.08], [1.89, 9.84, 18.13], [1.89, 12.03, 19.49], [3.78, 0.03, 20.54], [3.79, 10.93, 21.07], [3.78, 0.04, 22.75], [0.01, 10.96, 23.28], [1.89, 12.03, 24.1], [2.72, 2.34, 38.92], [2.06, 3.65, 39.12], [1.02, 3.65, 37.97], [0.11, 2.34, 37.95], [2.91, 2.34, 36.62], [1.97, 3.65, 36.63], [1.03, 3.65, 35.38], [0.08, 2.34, 35.38], [2.92, 2.34, 34.11], [1.97, 3.65, 34.11], [1.03, 3.65, 32.84], [0.08, 2.34, 32.85], [2.92, 2.34, 31.58], [1.97, 3.65, 31.58], [1.03, 3.65, 30.31], [0.08, 2.34, 30.31], [2.91, 2.35, 29.06], [1.97, 3.65, 29.05], [1.03, 3.67, 27.71], [0.1, 2.33, 27.72], [2.72, 2.35, 26.73], [2.04, 3.63, 26.55], [2.72, 4.97, 38.92], [2.06, 6.28, 39.12], [1.02, 6.28, 37.97], [0.11, 4.96, 37.95], [2.91, 4.96, 36.62], [1.97, 6.28, 36.63], [1.03, 6.28, 35.38], [0.08, 4.96, 35.38], [2.92, 4.96, 34.11], [1.97, 6.28, 34.11], [1.03, 6.28, 32.84], [0.08, 4.96, 32.85], [2.92, 4.96, 31.58], [1.97, 6.28, 31.58], [1.03, 6.28, 30.31], [0.08, 4.96, 30.31], [2.93, 4.97, 29.04], [1.97, 6.28, 29.05], [1.02, 6.27, 27.72], [0.1, 4.97, 27.76], [2.84, 4.98, 26.56], [2.03, 6.33, 26.55], [2.72, 7.59, 38.92], [2.06, 8.9, 39.12], [1.02, 8.9, 37.97], [0.11, 7.59, 37.95], [2.91, 7.59, 36.62], [1.97, 8.9, 36.63], [1.03, 8.9, 35.38], [0.08, 7.59, 35.38], [2.92, 7.59, 34.11], [1.97, 8.9, 34.11], [1.03, 8.9, 32.84], [0.08, 7.59, 32.85], [2.92, 7.59, 31.58], [1.97, 8.9, 31.58], [1.03, 8.9, 30.31], [0.08, 7.59, 30.31], [2.91, 7.58, 29.07], [1.96, 8.9, 29.06], [1.01, 8.89, 27.74], [0.1, 7.6, 27.75], [2.72, 7.59, 26.78], [2.05, 8.91, 26.57], [2.72, 10.21, 38.92], [2.06, 11.52, 39.12], [1.02, 11.52, 37.97], [0.11, 10.21, 37.95], [2.91, 10.21, 36.62], [1.97, 11.52, 36.63], [1.03, 11.52, 35.38], [0.08, 10.21, 35.38], [2.92, 10.21, 34.11], [1.97, 11.52, 34.11], [1.03, 11.52, 32.84], [0.08, 10.21, 32.85], [2.92, 10.21, 31.58], [1.97, 11.52, 31.58], [1.03, 11.52, 30.31], [0.08, 10.21, 30.31], [2.9, 10.21, 29.08], [1.96, 11.52, 29.07], [1.01, 11.52, 27.75], [0.11, 10.21, 27.75], [2.73, 10.2, 26.8], [2.06, 11.51, 26.61], [2.72, 12.83, 38.92], [2.06, 1.03, 39.12], [1.02, 1.03, 37.97], [0.11, 12.83, 37.95], [2.91, 12.83, 36.62], [1.97, 1.03, 36.63], [1.03, 1.03, 35.38], [0.08, 12.83, 35.38], [2.92, 12.83, 34.11], [1.97, 1.03, 34.11], [1.03, 1.03, 32.84], [0.08, 12.83, 32.85], [2.92, 12.83, 31.58], [1.97, 1.03, 31.58], [1.03, 1.03, 30.31], [0.08, 12.83, 30.31], [2.9, 12.84, 29.08], [1.96, 1.03, 29.05], [1.01, 1.03, 27.71], [0.1, 12.83, 27.74], [2.72, 12.82, 26.78], [2.05, 1.0, 26.52]], "largest_force_eV_per_A": 0.117}, "notes_on_the_results": {"warnings": ["The joined cell has rearranged, moving an atom of F in YOF by 2.0 Å, and another search could end elsewhere.", "The crystals have begun to react or mix, and the values include that. These atoms have lost at least half of their shortest bonds to their own crystal, and are bonded to the other: 1 F of YOF (from Y to B)."]}, "run_times": ["structure search with the learned potential PET-MAD and D3 (182 atoms): 763 s on 16 vCPUs (AMD EPYC).", "r²SCAN+rVV10 potentials and edges of a bulk crystal in our DFT code, 2 runs (2 to 6 atoms): 5 to 11 s each on 16 vCPUs (AMD EPYC).", "HSE06 band edges of a bulk crystal in our DFT code, 2 runs (2 to 6 atoms): 6 to 9 s each on 16 vCPUs (AMD EPYC).", "r²SCAN+rVV10 relaxation of a slab in our DFT code, 4 runs (72 to 182 atoms): 43 to 751 s each on 16 vCPUs (AMD EPYC, Intel Xeon).", "r²SCAN+rVV10 single point of a slab in our DFT code, 3 runs (72 to 182 atoms): 19 to 118 s each on 16 vCPUs (AMD EPYC)."]}